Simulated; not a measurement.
{"material": "Ia-3 Y₂O₃(110) on F-43m BP(110)", "family": "junctions of semiconductors and insulators", "design": {"substrate": "BP", "film": "Y2O3", "fit": 1}, "method": "One abrupt interface between two stoichiometric slabs in vacuum, at 0 K, with the film strained to the substrate. Indices are on the axes of each space group's standard setting. Each crystal was relaxed beforehand in r²SCAN+rVV10 in VASP. The learned potential PET-MAD ranked its faces and endings, and with D3 chose the arrangement, and but for magnetic metals and some other magnets set the film's thinning and inner displacements and each slab's far face, which DFT holds as they are. r²SCAN+rVV10 in our DFT code (PAW, 480 eV, dipole correction) relaxed up to 6 Å on each side of the interface, and the same atoms of each slab alone, for up to three pairs of endings. The values are those of the pair with the highest work of separation less the cost of its two cuts, which is the potential's less what the bare slabs gain in DFT. Band edges are those of the unstrained bulk crystals in HSE06, plus any spin–orbit shift from r²SCAN in VASP, lined up by the atoms' potentials in each slab's middle, and followed to the interface along any field there.", "check_against_measurements": {"summary": "The valence offsets were compared with published measurements on 103 pairs, whatever face was measured, and the conduction offsets on 40, many of them derived from measured gaps. They were 0.91 and 0.93 eV off (root mean square). Half of the valence offsets were within 0.38 eV, but 19 missed by over 1 eV, and the worst by 3.9 eV. Sorted afterwards, those with a face that is said to be made neutral by a partly filled plane, or with a warning of a field, did no better than predicting no change, and those with a gap of over 6 eV were about 1.2 eV off. The work and the dipole are unchecked. About a fifth of the library was added after this comparison: most of its magnets, ordered alloys and semimetals, every crystal of over 24 atoms, and those with Pr, Nd or a noble gas.", "properties": {"valence offset": {"bar": "missed, with a mean error in a change of 0.92 eV, against a bar of 0.35 and 1.76 for predicting no change", "least_change_taken_as_resolved": "0.95 eV"}, "conduction offset": {"bar": "missed, with a mean error in a change of 0.70 eV, against a bar of 0.35 and 1.42 for predicting no change", "least_change_taken_as_resolved": "0.95 eV"}}}, "known_limit": "Our DFT code often warns that a k-mesh, which is shifted off Γ, lacks the crystal's symmetry. For 107 bulk crystals with that warning, the HSE06 gaps were within 0.1 eV of VASP's. Its effect on the slabs is untested.", "warnings": ["Only those faces of Y₂O₃ that have small cells were tried, so it may have one of lower energy.", "Nothing tests how far the two crystals would react in time, or whether this interface could be grown. Other faces, endings or oxygen contents can give very different values."], "caution": "Some of these results are doubtful; see the notes after them.", "substrate": {"formula": "BP", "space_group": "F-43m", "lattice_lengths_A": [4.527, 4.527, 4.527], "face": "(110)", "cells_in_the_ending": 1, "outer_planes_before_relaxing": "BP, BP at 1.6 Å", "on_the_relaxed_bare_face": "each element's outermost atom lies at a depth of 0.0 Å for P and 0.5 Å for B", "hse06_gap_eV": 1.95, "r2scan_rvv10_gap_without_spin_orbit_coupling_eV": 1.38, "spin_orbit_coupling_included": false, "bare_ionisation_energy_eV": 6.09, "bare_electron_affinity_eV": 4.14}, "film": {"formula": "Y2O3", "space_group": "Ia-3", "lattice_lengths_A": [10.585, 10.585, 10.585], "face": "(110)", "cells_in_the_ending": 1, "outer_planes_before_relaxing": "YO₃, Y₃O₂ at 0.4 Å, O at 0.6 Å, Y₃O₃ at 2.1 Å", "on_the_relaxed_bare_face": "each element's outermost atom lies at a depth of 0.0 Å for O and 0.2 Å for Y", "note": "The lattice lengths are the unstrained crystal's, and the bare levels the strained film's.", "hse06_gap_eV": 5.68, "r2scan_rvv10_gap_without_spin_orbit_coupling_eV": 4.61, "spin_orbit_coupling_included": true, "bare_ionisation_energy_eV": 6.2, "bare_electron_affinity_eV": 0.52}, "fit": "1 cell of Y₂O₃(110) on 6 of BP(110), with [1-11] along [1-1-4], in 86.9 Å² and 268 atoms; the film is strained by +4.8% and +4.8% in the plane and −3.3% along its normal", "values": {"valence_offset_eV": -2.58, "conduction_offset_eV": 1.15, "work_of_separation_J_per_m2": 1.04, "shortest_distance_across_A": 1.44, "interface_dipole_eV": -2.46, "alignment": "straddling (type I), with the lower conduction edge in BP and the higher valence edge in BP"}, "standard_errors": {}, "definitions": {"valence_offset_eV": "The film's valence edge less the substrate's.", "conduction_offset_eV": "The film's conduction edge less the substrate's.", "work_of_separation_J_per_m2": "The energy to part the interface into two relaxed slabs, with the film still strained.", "shortest_distance_across_A": "The shortest distance between an atom of the substrate and one of the film.", "interface_dipole_eV": "How far joining raises the film's levels against the substrate's, from where a common vacuum level puts them."}, "search": ["the learned potential PET-MAD, with D3's dispersion, relaxed 64 placings of 2 pairs of endings, and has a work of separation of 1.16 J/m² for this one", "BP ends, before relaxing and in one cell of its face, in BP, BP at 1.6 Å", "Y₂O₃ ends, before relaxing and in one cell of its face, in YO₃, Y₃O₂ at 0.4 Å, O at 0.6 Å, Y₃O₃ at 2.1 Å"], "other_endings": ["in the same DFT with Y₂O₃ ending in Y₃O₃, YO₃ at 0.4 Å, YO₃ at 1.9 Å, Y₃O₂ at 2.2 Å, which ranks 0.03 J/m² behind: valence offset −2.66 eV, conduction offset +1.07 eV, dipole −2.67 eV and work of separation 1.00 J/m², with a bare ionisation energy of 6.07 eV for Y₂O₃ and O–B nearest across (its joined cell's furthest atom, of O, moved 0.90 Å)"], "bonding": "shortest distance across 1.44 Å (O–B, the film's atom first); contacts within 1.17 times their covalent radii and 0.7 Å of both atoms' shortest: O–B 1.2 per nm² at 1.44 Å, O–P 1.2 per nm² at 1.59 Å, Y–B 4.6 per nm² at 2.74–3.16 Å, Y–P 5.8 per nm² at 2.81–3.42 Å", "structure": {"cell_A": [[3.201, 9.054, 0.0], [-9.603, 0.0, 0.0], [0.0, 0.0, 53.76]], "symbols": "B P B P B P B P B P B P B P B P B P B P B P B P B P B P B P B P B P B P B P B P B P B P B P B P B P B P B P B P B P B P B P B P B P B P B P B P B P B P B P B P B P B P B P B P B P B P B P B P B P B P B P B P B P B P B P B P B P B P B P B P B P B P B P B P B P B P B P B P B P B P B P B P B P B P B P B P B P B P B P B P B P B P B P B P Y O O O Y Y O O O Y O Y O O Y Y O O Y O Y O O O Y Y O O O Y O Y O O Y Y O O Y O Y O O O Y Y O O O Y O Y O O Y Y O O Y O Y O O O Y Y O O O Y O Y O O Y Y O O Y O Y O O O Y Y O O O Y O Y O O Y Y O O Y O", "substrate_atoms": 168, "positions_from_the_learned_potential_A": [[-4.8, 2.03, 7.56], [-6.4, 1.09, 7.09], [-6.4, 0.0, 8.81], [-4.8, 3.43, 8.83], [-4.8, 2.26, 10.44], [-6.4, 1.13, 10.43], [-6.4, 0.0, 12.04], [-4.8, 3.4, 12.04], [-4.8, 2.26, 13.64], [-6.4, 1.13, 13.64], [-6.4, 0.0, 15.24], [-4.8, 3.4, 15.24], [-4.8, 2.26, 16.84], [-6.4, 1.13, 16.84], [-6.4, 0.0, 18.44], [-4.8, 3.4, 18.44], [-4.8, 2.26, 20.04], [-6.4, 1.13, 20.04], [-6.4, 0.0, 21.64], [-4.8, 3.4, 21.64], [-4.8, 2.27, 23.24], [-6.4, 1.14, 23.23], [-3.21, 9.04, 24.81], [-4.79, 3.4, 24.85], [-4.79, 2.26, 26.44], [-6.38, 1.16, 26.42], [-3.18, 8.87, 27.71], [-4.84, 3.24, 28.18], [-4.8, 6.56, 7.56], [-6.4, 5.61, 7.09], [-6.4, 4.53, 8.81], [-4.8, 7.95, 8.83], [-4.8, 6.79, 10.44], [-6.4, 5.66, 10.43], [-6.4, 4.53, 12.04], [-4.8, 7.92, 12.04], [-4.8, 6.79, 13.64], [-6.4, 5.66, 13.64], [-6.4, 4.53, 15.24], [-4.8, 7.92, 15.24], [-4.8, 6.79, 16.84], [-6.4, 5.66, 16.84], [-6.4, 4.53, 18.44], [-4.8, 7.92, 18.44], [-4.8, 6.79, 20.04], [-6.4, 5.66, 20.04], [-6.4, 4.53, 21.64], [-4.8, 7.92, 21.64], [-4.8, 6.79, 23.23], [-6.4, 5.66, 23.23], [-6.4, 4.52, 24.82], [-4.81, 7.91, 24.82], [-4.8, 6.76, 26.4], [-6.4, 5.64, 26.45], [-6.4, 4.23, 27.74], [-4.8, 7.94, 28.0], [-1.6, 2.03, 7.56], [-3.2, 1.09, 7.09], [-3.2, 0.0, 8.81], [-1.6, 3.43, 8.83], [-1.6, 2.26, 10.44], [-3.2, 1.13, 10.43], [-3.2, 0.0, 12.04], [-1.6, 3.4, 12.04], [-1.6, 2.26, 13.64], [-3.2, 1.13, 13.64], [-3.2, 0.0, 15.24], [-1.6, 3.4, 15.24], [-1.6, 2.26, 16.84], [-3.2, 1.13, 16.84], [-3.2, 0.0, 18.44], [-1.6, 3.4, 18.44], [-1.6, 2.26, 20.04], [-3.2, 1.13, 20.04], [-3.2, 0.0, 21.64], [-1.6, 3.4, 21.64], [-1.6, 2.27, 23.24], [-3.2, 1.13, 23.23], [0.01, 9.05, 24.82], [-1.6, 3.41, 24.84], [-1.61, 2.31, 26.46], [-3.18, 1.16, 26.42], [0.08, 8.87, 27.71], [-1.66, 3.45, 28.11], [-1.6, 6.56, 7.56], [-3.2, 5.61, 7.09], [-3.2, 4.53, 8.81], [-1.6, 7.95, 8.83], [-1.6, 6.79, 10.44], [-3.2, 5.66, 10.43], [-3.2, 4.53, 12.04], [-1.6, 7.92, 12.04], [-1.6, 6.79, 13.64], [-3.2, 5.66, 13.64], [-3.2, 4.53, 15.24], [-1.6, 7.92, 15.24], [-1.6, 6.79, 16.84], [-3.2, 5.66, 16.84], [-3.2, 4.53, 18.44], [-1.6, 7.92, 18.44], [-1.6, 6.79, 20.04], [-3.2, 5.66, 20.04], [-3.2, 4.53, 21.64], [-1.6, 7.92, 21.64], [-1.6, 6.79, 23.25], [-3.2, 5.66, 23.27], [-3.2, 4.54, 24.9], [-1.6, 7.92, 24.85], [-1.63, 6.77, 26.47], [-3.23, 5.64, 26.57], [-3.36, 4.58, 28.34], [-1.52, 7.96, 28.06], [-8.0, 2.03, 7.56], [0.0, 1.09, 7.09], [0.0, 0.0, 8.81], [-8.0, 3.43, 8.83], [-8.0, 2.26, 10.44], [0.0, 1.13, 10.43], [0.0, 0.0, 12.04], [-8.0, 3.4, 12.04], [-8.0, 2.26, 13.64], [0.0, 1.13, 13.64], [0.0, 0.0, 15.24], [-8.0, 3.4, 15.24], [-8.0, 2.26, 16.84], [0.0, 1.13, 16.84], [0.0, 0.0, 18.44], [-8.0, 3.4, 18.44], [-8.0, 2.26, 20.04], [0.0, 1.13, 20.04], [0.0, 0.0, 21.64], [-8.0, 3.4, 21.64], [-8.0, 2.26, 23.23], [-0.0, 1.14, 23.23], [3.19, 9.05, 24.82], [-8.0, 3.4, 24.83], [-8.0, 2.25, 26.41], [-0.02, 1.18, 26.42], [-6.41, 8.88, 27.71], [-8.05, 3.33, 28.1], [1.6, 6.56, 7.56], [0.0, 5.61, 7.09], [0.0, 4.53, 8.81], [1.6, 7.95, 8.83], [1.6, 6.79, 10.44], [0.0, 5.66, 10.43], [0.0, 4.53, 12.04], [1.6, 7.92, 12.04], [1.6, 6.79, 13.64], [0.0, 5.66, 13.64], [0.0, 4.53, 15.24], [1.6, 7.92, 15.24], [1.6, 6.79, 16.84], [0.0, 5.66, 16.84], [0.0, 4.53, 18.44], [1.6, 7.92, 18.44], [1.6, 6.79, 20.04], [0.0, 5.66, 20.04], [0.0, 4.53, 21.64], [1.6, 7.92, 21.64], [1.6, 6.79, 23.24], [0.0, 5.66, 23.24], [0.0, 4.53, 24.83], [1.6, 7.92, 24.84], [1.61, 6.78, 26.45], [0.0, 5.7, 26.44], [-0.04, 4.32, 27.71], [1.64, 7.89, 28.19], [-6.39, 2.01, 46.53], [0.65, 7.99, 46.56], [-2.83, 6.39, 46.67], [-4.16, 2.0, 46.48], [-3.62, 4.27, 46.37], [2.68, 8.86, 46.37], [-1.48, 3.97, 46.22], [-6.03, 4.07, 46.3], [-8.65, 1.55, 46.39], [-0.65, 6.12, 46.24], [-5.84, 7.49, 45.13], [-3.65, 0.4, 45.08], [-6.06, 0.55, 44.96], [0.85, 4.96, 44.83], [-0.19, 2.89, 44.86], [-3.49, 7.36, 44.8], [-1.33, 0.76, 44.66], [-4.09, 5.15, 44.43], [-6.49, 5.29, 44.54], [-1.2, 7.2, 44.43], [-6.4, 8.66, 43.1], [-1.34, 3.95, 43.07], [-4.03, 1.51, 43.11], [-8.73, 1.82, 42.96], [-6.45, 1.42, 42.9], [-0.04, 5.87, 42.91], [-6.1, 3.7, 42.88], [-4.2, 8.25, 42.75], [2.27, 6.53, 42.75], [-3.65, 3.77, 42.71], [-0.9, 7.36, 41.43], [-0.49, 2.67, 41.34], [-1.13, 0.36, 41.35], [-4.27, 5.41, 41.22], [-3.44, 0.55, 41.12], [-6.64, 5.08, 41.12], [0.6, 4.74, 41.03], [-5.75, 0.73, 40.89], [-3.19, 7.48, 40.9], [-2.77, 2.79, 40.82], [-0.01, 6.38, 39.53], [-5.94, 3.64, 39.48], [0.49, 1.91, 39.48], [-7.2, 6.45, 39.36], [2.78, 8.74, 39.31], [-3.66, 4.26, 39.31], [-4.54, 8.33, 39.26], [0.37, 8.63, 39.14], [-2.32, 6.21, 39.14], [-6.87, 1.52, 39.1], [-2.56, 2.93, 37.81], [-6.85, 4.88, 37.72], [0.36, 5.05, 37.74], [-5.54, 0.4, 37.59], [-3.44, 7.34, 37.5], [-0.24, 2.81, 37.51], [-4.54, 5.22, 37.42], [-0.83, 0.57, 37.27], [-3.22, 0.75, 37.28], [-7.51, 2.69, 37.2], [-3.2, 4.1, 35.91], [-4.56, 8.47, 35.86], [-7.25, 6.05, 35.87], [-2.34, 6.35, 35.74], [-0.05, 5.93, 35.7], [-6.42, 1.36, 35.69], [0.33, 8.23, 35.65], [-0.96, 3.72, 35.53], [-4.13, 1.98, 35.53], [2.74, 8.3, 35.48], [-7.28, 2.87, 34.16], [-3.7, 7.21, 34.12], [-4.3, 4.87, 34.06], [-1.09, 0.86, 33.95], [-6.6, 5.11, 33.88], [-3.46, 0.55, 33.91], [-5.79, 0.21, 33.82], [0.65, 5.29, 33.66], [0.05, 2.93, 33.73], [-5.97, 7.32, 33.64], [-6.38, 1.84, 32.26], [0.29, 8.17, 32.11], [-2.72, 6.38, 32.2], [-4.01, 1.98, 32.17], [-3.6, 4.2, 32.0], [2.71, 8.81, 32.01], [-1.31, 3.81, 32.07], [-5.93, 4.16, 31.78], [-8.67, 1.64, 31.93], [-0.45, 6.0, 31.88], [-5.77, 7.22, 30.87], [-3.65, 0.5, 30.54], [-5.93, 0.33, 30.75], [0.9, 4.94, 30.61], [-0.2, 2.79, 30.44], [-3.58, 7.41, 30.45], [-1.5, 1.05, 30.54], [-3.55, 5.19, 29.63], [-6.67, 5.41, 30.17], [-1.41, 7.28, 29.49]], "relaxed_positions_A": [[-4.8, 2.03, 7.56], [-6.4, 1.09, 7.09], [-6.4, 0.0, 8.81], [-4.8, 3.43, 8.83], [-4.8, 2.26, 10.44], [-6.4, 1.13, 10.43], [-6.4, 0.0, 12.04], [-4.8, 3.4, 12.04], [-4.8, 2.26, 13.64], [-6.4, 1.13, 13.64], [-6.4, 0.0, 15.24], [-4.8, 3.4, 15.24], [-4.8, 2.26, 16.84], [-6.4, 1.13, 16.84], [-6.4, 0.0, 18.44], [-4.8, 3.4, 18.44], [-4.8, 2.26, 20.04], [-6.4, 1.13, 20.04], [-6.4, 0.0, 21.64], [-4.8, 3.4, 21.64], [-4.8, 2.27, 23.25], [-6.4, 1.13, 23.24], [-3.21, 9.03, 24.81], [-4.79, 3.39, 24.86], [-4.8, 2.24, 26.44], [-6.38, 1.12, 26.41], [-3.18, 8.82, 27.73], [-4.83, 3.23, 28.18], [-4.8, 6.56, 7.56], [-6.4, 5.61, 7.09], [-6.4, 4.53, 8.81], [-4.8, 7.95, 8.83], [-4.8, 6.79, 10.44], [-6.4, 5.66, 10.43], [-6.4, 4.53, 12.04], [-4.8, 7.92, 12.04], [-4.8, 6.79, 13.64], [-6.4, 5.66, 13.64], [-6.4, 4.53, 15.24], [-4.8, 7.92, 15.24], [-4.8, 6.79, 16.84], [-6.4, 5.66, 16.84], [-6.4, 4.53, 18.44], [-4.8, 7.92, 18.44], [-4.8, 6.79, 20.04], [-6.4, 5.66, 20.04], [-6.4, 4.53, 21.64], [-4.8, 7.92, 21.64], [-4.8, 6.79, 23.24], [-6.4, 5.66, 23.24], [-6.4, 4.51, 24.83], [-4.81, 7.91, 24.84], [-4.79, 6.75, 26.41], [-6.4, 5.65, 26.46], [-6.39, 4.21, 27.71], [-4.81, 7.91, 28.04], [-1.6, 2.03, 7.56], [-3.2, 1.09, 7.09], [-3.2, 0.0, 8.81], [-1.6, 3.43, 8.83], [-1.6, 2.26, 10.44], [-3.2, 1.13, 10.43], [-3.2, 0.0, 12.04], [-1.6, 3.4, 12.04], [-1.6, 2.26, 13.64], [-3.2, 1.13, 13.64], [-3.2, 0.0, 15.24], [-1.6, 3.4, 15.24], [-1.6, 2.26, 16.84], [-3.2, 1.13, 16.84], [-3.2, 0.0, 18.44], [-1.6, 3.4, 18.44], [-1.6, 2.26, 20.04], [-3.2, 1.13, 20.04], [-3.2, 0.0, 21.64], [-1.6, 3.4, 21.64], [-1.61, 2.27, 23.25], [-3.2, 1.13, 23.24], [0.0, 9.06, 24.85], [-1.61, 3.4, 24.87], [-1.61, 2.29, 26.47], [-3.19, 1.13, 26.47], [0.07, 8.96, 27.89], [-1.66, 3.41, 28.14], [-1.6, 6.56, 7.56], [-3.2, 5.61, 7.09], [-3.2, 4.53, 8.81], [-1.6, 7.95, 8.83], [-1.6, 6.79, 10.44], [-3.2, 5.66, 10.43], [-3.2, 4.53, 12.04], [-1.6, 7.92, 12.04], [-1.6, 6.79, 13.64], [-3.2, 5.66, 13.64], [-3.2, 4.53, 15.24], [-1.6, 7.92, 15.24], [-1.6, 6.79, 16.84], [-3.2, 5.66, 16.84], [-3.2, 4.53, 18.44], [-1.6, 7.92, 18.44], [-1.6, 6.79, 20.04], [-3.2, 5.66, 20.04], [-3.2, 4.53, 21.64], [-1.6, 7.92, 21.64], [-1.6, 6.79, 23.25], [-3.2, 5.65, 23.28], [-3.21, 4.53, 24.91], [-1.6, 7.92, 24.86], [-1.63, 6.77, 26.48], [-3.22, 5.63, 26.58], [-3.35, 4.55, 28.35], [-1.49, 7.94, 28.06], [-8.0, 2.03, 7.56], [0.0, 1.09, 7.09], [0.0, 0.0, 8.81], [-8.0, 3.43, 8.83], [-8.0, 2.26, 10.44], [0.0, 1.13, 10.43], [0.0, 0.0, 12.04], [-8.0, 3.4, 12.04], [-8.0, 2.26, 13.64], [0.0, 1.13, 13.64], [0.0, 0.0, 15.24], [-8.0, 3.4, 15.24], [-8.0, 2.26, 16.84], [0.0, 1.13, 16.84], [0.0, 0.0, 18.44], [-8.0, 3.4, 18.44], [-8.0, 2.26, 20.04], [0.0, 1.13, 20.04], [0.0, 0.0, 21.64], [-8.0, 3.4, 21.64], [-8.0, 2.26, 23.23], [-0.01, 1.14, 23.24], [3.19, 9.05, 24.82], [-8.0, 3.39, 24.84], [-8.01, 2.21, 26.41], [-0.03, 1.16, 26.43], [-6.43, 8.84, 27.73], [-8.03, 3.3, 28.09], [1.6, 6.56, 7.56], [0.0, 5.61, 7.09], [0.0, 4.53, 8.81], [1.6, 7.95, 8.83], [1.6, 6.79, 10.44], [0.0, 5.66, 10.43], [0.0, 4.53, 12.04], [1.6, 7.92, 12.04], [1.6, 6.79, 13.64], [0.0, 5.66, 13.64], [0.0, 4.53, 15.24], [1.6, 7.92, 15.24], [1.6, 6.79, 16.84], [0.0, 5.66, 16.84], [0.0, 4.53, 18.44], [1.6, 7.92, 18.44], [1.6, 6.79, 20.04], [0.0, 5.66, 20.04], [0.0, 4.53, 21.64], [1.6, 7.92, 21.64], [1.6, 6.79, 23.25], [0.0, 5.66, 23.24], [-0.0, 4.53, 24.84], [1.6, 7.92, 24.86], [1.63, 6.81, 26.48], [0.01, 5.71, 26.46], [-0.03, 4.29, 27.7], [1.63, 7.89, 28.22], [-6.34, 1.99, 46.52], [0.71, 7.97, 46.56], [-2.77, 6.36, 46.67], [-4.1, 1.98, 46.48], [-3.56, 4.25, 46.37], [2.74, 8.83, 46.37], [-1.42, 3.94, 46.22], [-5.98, 4.05, 46.3], [-8.59, 1.53, 46.39], [-0.59, 6.09, 46.23], [-5.78, 7.47, 45.13], [-3.59, 0.38, 45.07], [-6.0, 0.53, 44.96], [0.91, 4.94, 44.83], [-0.14, 2.86, 44.86], [-3.43, 7.34, 44.8], [-1.27, 0.73, 44.66], [-4.03, 5.13, 44.42], [-6.43, 5.26, 44.53], [-1.14, 7.17, 44.43], [-6.34, 8.64, 43.1], [-1.29, 3.93, 43.07], [-3.98, 1.48, 43.11], [-8.68, 1.79, 42.96], [-6.39, 1.39, 42.9], [0.02, 5.85, 42.91], [-6.04, 3.67, 42.88], [-4.14, 8.22, 42.75], [2.33, 6.51, 42.74], [-3.59, 3.74, 42.71], [-0.85, 7.34, 41.43], [-0.43, 2.65, 41.34], [-1.07, 0.34, 41.35], [-4.22, 5.39, 41.21], [-3.38, 0.52, 41.12], [-6.58, 5.05, 41.12], [0.66, 4.72, 41.03], [-5.69, 0.71, 40.89], [-3.13, 7.46, 40.9], [-2.71, 2.76, 40.82], [0.04, 6.36, 39.53], [-5.88, 3.62, 39.48], [0.54, 1.89, 39.48], [-7.14, 6.43, 39.36], [2.83, 8.72, 39.31], [-3.6, 4.24, 39.31], [-4.48, 8.31, 39.26], [0.43, 8.6, 39.14], [-2.26, 6.19, 39.14], [-6.81, 1.5, 39.1], [-2.51, 2.91, 37.81], [-6.8, 4.85, 37.72], [0.42, 5.03, 37.74], [-5.48, 0.38, 37.59], [-3.38, 7.31, 37.5], [-0.18, 2.79, 37.5], [-4.48, 5.2, 37.41], [-0.77, 0.55, 37.27], [-3.17, 0.72, 37.28], [-7.45, 2.67, 37.2], [-3.15, 4.08, 35.91], [-4.5, 8.44, 35.86], [-7.19, 6.03, 35.86], [-2.28, 6.32, 35.74], [0.01, 5.91, 35.7], [-6.36, 1.33, 35.69], [0.39, 8.21, 35.64], [-0.9, 3.69, 35.52], [-4.07, 1.96, 35.52], [2.8, 8.27, 35.48], [-7.21, 2.84, 34.17], [-3.64, 7.18, 34.11], [-4.24, 4.85, 34.07], [-1.02, 0.84, 33.97], [-6.54, 5.08, 33.87], [-3.4, 0.52, 33.9], [-5.74, 0.18, 33.83], [0.7, 5.25, 33.66], [0.11, 2.91, 33.72], [-5.91, 7.29, 33.67], [-6.31, 1.81, 32.24], [0.38, 8.13, 32.14], [-2.65, 6.35, 32.21], [-3.95, 1.96, 32.19], [-3.55, 4.18, 32.0], [2.79, 8.78, 32.04], [-1.25, 3.79, 32.07], [-5.87, 4.14, 31.8], [-8.6, 1.62, 31.95], [-0.38, 5.98, 31.88], [-5.69, 7.18, 30.95], [-3.55, 0.46, 30.54], [-5.85, 0.29, 30.76], [0.99, 4.91, 30.61], [-0.14, 2.75, 30.45], [-3.5, 7.37, 30.46], [-1.42, 1.02, 30.6], [-3.56, 5.14, 29.64], [-6.57, 5.39, 30.17], [-1.39, 7.17, 29.46]], "largest_force_eV_per_A": 0.09}, "notes_on_the_results": {"warnings": ["In the slab of Y₂O₃, the elements' potentials have shifted from the bulk's by amounts that differ by 0.39 eV, and their mean places its edges.", "The joined cell has next to no gap in r²SCAN, so the offsets depend on how the states there are filled."]}, "run_times": ["structure search with the learned potential PET-MAD and D3 (268 atoms): 1,205 s on 16 vCPUs (AMD EPYC).", "r²SCAN+rVV10 potentials and edges of a bulk crystal in our DFT code, 2 runs (2 to 40 atoms): 6 to 9 s each on 16 vCPUs (AMD EPYC, Intel Xeon).", "HSE06 band edges of a bulk crystal in our DFT code (2 atoms): 7 s on 16 vCPUs (Intel Xeon).", "HSE06 band edges of a bulk crystal in our DFT code (40 atoms): 12 s on 60 vCPUs (AMD EPYC).", "r²SCAN+rVV10 relaxation of a slab in our DFT code, 5 runs (100 to 268 atoms): 72 to 1,195 s each on 16 vCPUs (AMD EPYC, Intel Xeon).", "r²SCAN+rVV10 single point of a slab in our DFT code, 2 runs (268 atoms): 321 to 495 s each on 60 vCPUs (Intel Xeon).", "r²SCAN+rVV10 single point of a slab in our DFT code, 3 runs (100 to 168 atoms): 107 to 156 s each on 16 vCPUs (AMD EPYC, Intel Xeon)."]}